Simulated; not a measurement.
{"film": "amorphous In–Zn oxide (In:Zn = 5:1)", "defect": "one Cl in place of an O", "series": "Cl atoms in place of O in amorphous In–Zn oxide (In:Zn = 5:1), from site to site", "method": "Plane-wave PAW DFT in our DFT code, at the one k-point (¼, ¼, ¼) and at the film's own fixed lattice. r²SCAN found the structures, with the middle of a smooth cutoff at 330 eV in the searches and then at 540 eV. HSE06, DD-PBE0 and HISS are single points at those structures, at 510 eV. DD-PBE0 has 1/ε∞ = 0.244 of exact exchange, by the film's calculated ε∞, and HISS is a double range-separated hybrid. An even number of electrons was relaxed without spin, and then tested for a lower magnetic state in r²SCAN, but not in the hybrids. \"HSE06, relaxed\" is no single point, but has each structure converged again in HSE06. At each charge DFT relaxed starting structures about the site. Where a first round of those gave a form of the wanted sort, with an even number of electrons, a learned potential proposed more. The lowest form of that sort was taken, which needn't be the lowest in the cell. Where hops were searched, it then settled, step by step, into any lower minimum that it reaches with its charge kept, either over less than 0.2 eV or, if that minimum is no hop away, by a way no higher than its lowest hop. The film wasn't annealed about it. At +1 it's the ion Cl⁻ at the chosen O's site, or within 2.5 Å of it. At −1, r²SCAN searched for a form that traps two further electrons on metals, of which one lies within 4.2 Å of that site or of the ion. Where there is none, or the level (+1/−1) lies over the conduction edge, it's a shallow donor as far as this search shows, and any such trap is at most metastable. Its starts had the ion at or beside its site, so that form and level are for an ion that has had no time to diffuse away. Parting into a neutral vacancy and a distant ion is often lower, and is estimated apart, where both were calculated. That adds the vacancy's formation energy to that of the added ion that is its cell's lowest in r²SCAN, with no interaction or barrier. Charge 0 wasn't searched, since all three traps of one electron that we tested gave it to the band in a larger cell. A hop moves the defect by over 1.5 Å, or changes which anions are bonded to each other. It keeps its charge all the way, and in r²SCAN has a barrier back of at least 0.15 eV. Ways on which the charge leaves for a band weren't aimed at, and don't count. A move of under 2.5 Å counts only if the ion both loses a metal and gains one. Changing places with an O was hardly searched. A hop may only cross the void that it's in, and leaving that can take several times as much, so the lowest doesn't show how mobile it is. Its hops were aimed at places between the film's atoms. Most leave its own site vacant, though an O may move in. Those by way of a second vacancy, which may be far lower, weren't searched. A hop's barrier is r²SCAN's highest saddle over the start, with no zero-point energy or correction for images. Where it has several, those within 0.1 eV of that one were tested too, and some lower ones, as where its prefactor is large. Its rate adds the waiting time over any of them that lengthens the wait by a quarter or more in some method. An untested one may still be the slowest. A rate is along that one way, and counts no time in any minimum but the start. A hop's end may fall further. A single hop may be undone, so these aren't the activation energies of diffusion. Climbing-image nudged elastic bands (NEBs) ran towards the likeliest neighbouring minima. A saddle was sought at each hump, and any that converged was relaxed down both sides, until saddles, or NEBs with no hump, joined the two ends, or a few rounds had run. The lowest hops found are given, with each sort of end in turn. Rates are from harmonic transition-state theory with quantum modes and no thermal expansion, times Skodje and Truhlar's tunnelling factor for a parabolic barrier. A prefactor is one saddle's rate divided by exp(−barrier/kT), so it includes the zero-point energy, which the barrier leaves out. Every method's rate has r²SCAN's prefactor, in which any other mode within 15 cm⁻¹ of zero counts as 15. The modes are the whole cell's, at the lower cutoff. Structures and charges are r²SCAN's. A way that was still unjoined after a few rounds of NEBs was dropped, unless those put it under every joined hop, in which case more were run. In, Ga and Zn count as bonded to O, F or N within 2.65, 2.35 and 2.5 Å, and to Cl within 0.35 more. Two anions are bonded within 2.1 Å, or 2.3 with Cl. A metal's count of O leaves out an added O₂. Its bond to O is broken or made if it passes that length by 0.15 Å on both sides.", "film's_making": "The film is modelled by 7 cubic, periodic and stoichiometric cells of 174 atoms, with no surface and no hydrogen of their own. A learned potential cooled each from a melt, at 30 K/ps from 1,900 to 700 K, at no pressure. Most compositions were cooled more slowly, but those like this one then tend to crystallise. 1 more of this film's cells was dropped for beginning to crystallise. r²SCAN relaxed the cells to zero pressure, though a cube keeps a shear stress of about 1 GPa, and aged them: it put a vacancy (neutral, and +2) or a proton at each O, or a hydride beside each metal atom, relaxed, undid that and relaxed again, and kept any form that was over 0.04 eV lower with no O–O or metal–metal bond. A wider search can still find lower ones. A sputtered or ALD film isn't made so, and its structure may differ.", "known_errors": "At 14 sites of seven such defects in two compositions, r²SCAN's search was repeated with about twice the starts and paths. Two, of F and Cl in an O's place, found lower starts and hadn't ended. Of the others' 14 lowest barriers, eight stayed within 0.05 eV, and six fell, by 3 to 23%, so a lower hop is often missed. Converged again in cells four times as large, in r²SCAN at the lower cutoff, 13 barriers moved by 0.06 eV (root mean square; 4% of their mean), and one of them by about 20%. Another, which moves 26 atoms, didn't converge there. At the same structures, 94 r²SCAN barriers, none of them O₂'s, differed in VASP by 0.05 eV (root mean square; 4% of their mean), and the oxide ion's by 9%. Against the RPA at the same structures, 131 barriers of F, Cl, N₂ and the oxide ion differed by 8% in r²SCAN, 4% in HSE06, 5% in DD-PBE0 and 14% in HISS (root mean squares, over their mean of 1.3 eV). These defects' prefactors weren't tested, and nor was the harmonic approximation.", "lab_check": "We know of no measured barrier or rate that is surely this defect's, so these values are unchecked.", "cell": {"atoms": "In60 Zn12 O102", "side_Å": 13.25, "film's_density_g/cm³": 6.63}, "site": "cell 4, site 76 (In3), an O that was chosen at random, apart from its cell's others", "charges": [{"charge": "+1", "start": {"it_is": "a chloride ion", "its_anions": [{"atom": "Cl", "its_metals_(and_how_many_O_each_has)": "In at 2.45 Å (4 O), In at 2.59 Å (5 O), In at 2.83 Å (6 O)", "Bader_charge_e": -0.63}]}, "search": "18 relaxations at neighbouring places, 23 NEBs and 7 saddles, some of which may be the same", "hops": [{"hop": "Cl moves to another place", "its_move_Å": 2.74, "its_metals": {"kept": "In2", "lost": "In", "gained": "In2"}, "from_its_site_at_the_start_and_the_end_Å": [0.6, 2.5], "an_O_ends_within_1_Å_of_where_it_was": false, "saddles_on_the_way": 1, "film's_change": {"furthest_move": "Cl by 2.74 Å", "move_over_0.5_Å": "1 Cl, 5 O and 3 In", "bonds_broken": "4 In–O", "bonds_made": "5 In–O and 2 Zn–O"}, "saddle": {"its_unstable_mode_moves_most": "Cl", "its_anions": [{"atom": "Cl", "its_metals_(and_how_many_O_each_has)": "In at 2.43 Å (5 O), In at 2.62 Å (5 O), In at 2.67 Å (5 O), In at 2.74 Å (4 O)", "Bader_charge_e": -0.65}], "atoms_within_3.5_Å_of_the_moving_Cl_xyz": "Cl 0.00 0.00 0.00; In -0.47 -1.59 -1.78; O -0.11 -0.55 2.51; In 0.04 2.22 -1.39; O -0.14 0.46 -2.62; In 1.58 1.05 1.88; O 0.75 2.55 0.58; In -2.15 0.12 1.70; O -0.02 -2.98 -0.21; Zn 0.48 -2.36 1.93; O -2.54 -1.66 0.76; O 3.08 1.10 0.34", "imaginary_wavenumber_cm⁻¹": 98}, "end": {"it_is": "a chloride ion", "its_anions": [{"atom": "Cl", "its_metals_(and_how_many_O_each_has)": "In at 2.44 Å (3 O), In at 2.57 Å (5 O), In at 2.65 Å (5 O), In at 2.96 Å (5 O)", "Bader_charge_e": -0.64}]}, "end_over_the_start_eV": {"r²SCAN": 2.62, "HSE06": 2.72, "DD-PBE0": 2.72, "HISS": 2.98, "HSE06, relaxed": 2.72}, "barrier_eV": {"r²SCAN": 3.0, "HSE06": 3.16, "DD-PBE0": 3.16, "HISS": 3.53, "HSE06, relaxed": 3.16}, "barrier's_range_across_methods": {"eV": 0.53, "percent_of_their_mean": 17}, "zero-point_change_eV": -0.09, "rates": {"100 °C": {"prefactor_THz": 1500.0, "log10_of_the_rate_per_second": {"r²SCAN": -25.3, "HSE06": -27.5, "DD-PBE0": -27.5, "HISS": -32.5, "HSE06, relaxed": -27.5}, "range_in_decades": 7.2}, "250 °C": {"prefactor_THz": 1100.0, "log10_of_the_rate_per_second": {"r²SCAN": -13.8, "HSE06": -15.4, "DD-PBE0": -15.4, "HISS": -19.0, "HSE06, relaxed": -15.4}, "range_in_decades": 5.1}, "400 °C": {"prefactor_THz": 940.0, "log10_of_the_rate_per_second": {"r²SCAN": -7.5, "HSE06": -8.7, "DD-PBE0": -8.7, "HISS": -11.5, "HSE06, relaxed": -8.7}, "range_in_decades": 4.0}}}], "barriers_of_the_other_hops_that_were_found,_in_r²SCAN_at_the_lower_cutoff_eV": [3.12, 3.42]}], "note_on_the_runs": "A run of rough relaxations has up to four, with the time of all and the steps of the longest.", "run_times": ["rough r²SCAN relaxations of a search, in our DFT code, 5 runs (174 atoms): 681 to 933 s each on 4 vCPUs (AMD EPYC, AMD EPYC 9755, Intel Xeon).", "rough r²SCAN bands, with their saddles and descents, in our DFT code, 23 runs (174 atoms): 343 to 4,286 s each on 4 vCPUs (AMD EPYC, AMD EPYC 9755, Intel Xeon).", "r²SCAN saddle search and single point, in our DFT code (174 atoms): 351 s on 8 vCPUs (AMD EPYC 9755).", "single points in HSE06, DD-PBE0, HISS, with the search for lower states, in our DFT code, 2 runs (174 atoms): 1,302 to 1,416 s each on 16 vCPUs (AMD EPYC 9755).", "HSE06 saddle search and single point, in our DFT code (174 atoms): 1,599 s on 16 vCPUs (AMD EPYC 9755).", "r²SCAN relaxation and single point, in our DFT code (174 atoms): 402 s on 8 vCPUs (AMD EPYC 9755).", "HSE06 relaxation and single point, in our DFT code (174 atoms): 726 s on 16 vCPUs (AMD EPYC 9755).", "the whole cell's rough r²SCAN force constants, by finite differences, in our DFT code, 2 runs (174 atoms): 261 to 279 s each on one H100."]}